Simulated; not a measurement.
{"reaction": "WBr5 + (CH3)3CNH2 → W((CH3)3CNH)Br4 + HBr", "what": "Protolysis in the gas: the (CH3)3CNH of (CH3)3CNH2 takes the place of Br on W, and that leaves with its H.", "about": "One reaction of two uncharged molecules in the gas. The first is a precursor for atomic layer or chemical vapour deposition, a fragment of one or the product of its earlier exchanges, and the other a co-reactant, etchant, by-product or radical that it may meet. Such reactions run where doses overlap, and are only analogues of those on a surface. The reaction was listed by rule, so the same pair may react faster in another way, and its molecules may never have been made. Each is taken as a monomer, though some, such as BH3 and many of Al's, dimerise. Formulas show which atoms are joined, and no multiple bonds.", "method": {"program": "PySCF 2.15.1, in Gaussian basis sets with density fitting. Elements beyond Kr have scalar-relativistic core potentials, and lighter ones no relativity.", "search": "The learned potential OrbMol-v2 searched each molecule's shapes, conformers and spins. It sought the path from random guesses with the bonds half made, and by drawing the free molecules together, and followed each saddle down on both sides. Isomers of one complex are taken to interconvert freely.", "structures": "The lowest few forms of each molecule and the lowest path's saddles were relaxed in ωB97X-D3(BJ), in def2-TZVP with def2-SVP on C and H. So were that path's intermediates, and the reactants' complex and the deepest one where the potential binds them by over 34 kJ/mol, in one whole spin. That functional also gave the harmonic vibrations (by finite differences), the dipoles, the Mayer bond orders and the Hirshfeld charges, whose free atoms are spherical, spin-restricted Hartree–Fock ones.", "energies": "Single points on those structures in def2-TZVPD, with no counterpoise correction. ωB97M-V is the main method, and each molecule has the spin that is lowest in it. Open shells are unrestricted, and so is a singlet saddle, pair's complex or molecule with a partly filled d shell, where ωB97X-D3(BJ) finds that lower. Those states were tested for stability only in that functional, from which the others start. The d⁰ molecules of Cr, Ru and Os were tested too, unless a doubt says otherwise, but are taken as open shells only where all four functionals prefer that by 8 kJ/mol or more, since exact exchange favours it. Other singlet molecules are restricted and untested. r²SCAN has no exact exchange, and usually puts barriers too low. Spin–orbit coupling is left out, but for the levels of free O, OH and halogen atoms, which are from separate first-order PBE0 runs in our DFT code.", "thermal_terms": "Ideal gases at 1 bar, of rigid rotors with unscaled harmonic vibrations, each in one conformer. The entropy of modes under about 100 cm⁻¹ is damped by Grimme's formula. All the methods share these terms.", "rates": "Transition-state theory from the free reactants over each saddle, with Eckart's tunnelling. That is in series with their meeting, as hard spheres 5 Å across, and with the products' parting, by detailed balance with such a meeting (or for a single product, with its falling apart at kT/h). They're forward rates, in the limit of high pressure, with any complex in a steady state. An error of 10 kJ/mol changes one eightfold at 300 °C. The shared entropies' error can be tenfold too, and isn't in the spread."}, "known_errors": ["Against measurements on small molecules, ωB97M-V missed three of our five marks. Its reaction enthalpies are off by 7 kJ/mol on average (8%) in 27 cases with no transition metal, which passed, and by 20 (24%) in 14 with one, which missed. Its 16 rates of abstraction are off threefold on average, which passed. Its 12 other rates are off twentyfold, and their changes between like cases by 106%, which missed. The worst are its only two of transition metals: Ti(NMe2)4 with NH3 is ten million times too slow, for no known reason, and Fe(CO)4 with H2, which changes spin, 20,000 times too fast. Its 20 activation energies are off by 7 kJ/mol (42%), which missed. In that order CCSD(T), which lacks that Ti case, is off by 6%, 16%, elevenfold, eightfold and 21%. Four more cases have no calculated rate. Nearly all the rates are of silanes and germanes, and none is of Mo, W, Ru, Rh or Ir, nor of an exchange between centres, a silylation, an addition to an oxo or a transfer of O.", "In 47 random cases with a rate, most of them small, a separate search from other random starts gave one over ten times higher in 1 (2%), by 300,000 times, and over ten times lower in 2.", "DFT refines only the potential's lowest saddle for a stage, unless that fails. "], "molecules": {"WBr5": {"spin": "doublet", "reacting_bonds": ["W–Br 2.39 Å, order 1.20"], "charges_e": ["W +0.39"], "dipole_D": 1.19, "symmetry_number": 2}, "(CH3)3CNH2": {"spin": "singlet", "reacting_bonds": ["H–N 1.02 Å, order 0.99"], "dipole_D": 1.29, "symmetry_number": 1}, "W((CH3)3CNH)Br4": {"spin": "doublet", "reacting_bonds": ["W–N 1.85 Å, order 1.42"], "charges_e": ["W +0.46"], "dipole_D": 5.9, "symmetry_number": 1}, "HBr": {"spin": "singlet", "reacting_bonds": ["H–Br 1.42 Å, order 0.99"], "dipole_D": 0.95, "symmetry_number": 1}}, "reaction_enthalpy_at_298_K_kJ_mol": {"ωB97M-V": -25.3, "PW6B95-D3(BJ)": -12.4, "PBE0-D3(BJ)": -15.0, "r²SCAN-D4": -10.2, "range": "15.1 kJ/mol, 96% of their mean size", "signs": "agree"}, "of_which_zero_point_kJ_mol": -13.1, "reaction_entropy_at_298_K_J_mol_K": -25.7, "ωB97M-V_reaction_free_energy_at_1_bar_kJ_mol": {"100 °C": -15.2, "200 °C": -12.1, "300 °C": -9.0, "400 °C": -6.0}, "paths": [{"whole_spin": "doublet", "tries": 200, "path": "The lowest found. A lower one may exist.", "stages": [{"saddle_between": "the reactants' complex and the products' complex, by descents on the potential, whose saddle is like this one", "imaginary_mode_cm-1": "549i", "enthalpy_over_the_free_reactants_at_298_K_kJ_mol": {"ωB97M-V": 19.7, "PW6B95-D3(BJ)": 20.1, "PBE0-D3(BJ)": 13.8, "r²SCAN-D4": 16.2, "range": "6.3 kJ/mol, 36% of their mean size", "signs": "agree"}, "of_which_zero_point_kJ_mol": -11.2, "entropy_at_298_K_J_mol_K": -189.0, "parting": ["W–Br 2.87 Å, order 0.44", "H–N 1.64 Å, order 0.14"], "forming": ["W–N 1.99 Å, order 1.05", "H–Br 1.51 Å, order 0.75"], "charge_on_the_first_reactants_atoms_e": -0.1, "spin_on_them": 1.0, "structure_Å": "W 0.00 0.00 0.00; Br 0.50 0.68 -2.27; Br 1.84 -1.44 0.49; Br -1.34 -1.88 -0.93; Br -2.24 1.75 -0.43; Br 1.14 1.91 0.99; C 0.21 -0.34 3.64; H 0.46 -1.38 3.41; H 0.19 -0.21 4.73; H 1.01 0.30 3.24; C -1.15 0.03 3.05; C -2.23 -0.88 3.67; H -3.22 -0.65 3.25; H -2.28 -0.72 4.76; H -2.00 -1.94 3.49; C -1.51 1.49 3.33; H -2.53 1.73 2.98; H -0.81 2.18 2.84; H -1.47 1.69 4.41; N -1.18 -0.25 1.58; H -1.84 -1.00 1.39; H -2.07 0.89 0.81"}], "lowest_complexes_found": [{"what": "the reactants' complex", "enthalpy_over_the_free_reactants_at_298_K_kJ_mol": {"ωB97M-V": -120.5, "PW6B95-D3(BJ)": -119.7, "PBE0-D3(BJ)": -119.3, "r²SCAN-D4": -110.7, "range": "9.8 kJ/mol, 8% of their mean size", "signs": "agree"}, "entropy_at_298_K_J_mol_K": -195.8, "parting": ["W–Br 2.43 Å, order 1.13", "H–N 1.02 Å, order 0.95"], "forming": ["W–N 2.30 Å, order 0.42", "H–Br 2.75 Å, order 0.00"], "charge_on_the_first_reactants_atoms_e": -0.21, "spin_on_them": 0.98}]}], "rates": {"°C": [100, 200, 300, 400], "log10_rate_constant_cm3_per_molecule_and_s": {"ωB97M-V": [-19.1, -18.4, -18.0, -17.6], "PW6B95-D3(BJ)": [-19.1, -18.5, -18.0, -17.6], "PBE0-D3(BJ)": [-18.2, -17.8, -17.4, -17.2], "r²SCAN-D4": [-18.6, -18.0, -17.6, -17.3], "range": [0.9, 0.7, 0.6, 0.4]}, "ωB97M-V_log10_chance_per_collision": [-9.5, -8.9, -8.5, -8.2], "ωB97M-V_limited_at_300_°C_by": "a saddle", "ωB97M-V_tunnelling_factor_at_the_highest_saddle": [1.2, 1.1, 1.1, 1.1]}, "doubts": ["An open 5d shell has strong spin–orbit coupling, which is left out, and can move these energies by tens of kJ/mol."], "run_times": ["search over shapes, conformers and spins, with the learned potential OrbMol-v2, 4 runs (2 to 20 atoms): 14 to 77 s each on 4 vCPUs (AMD EPYC, Intel Xeon).", "ωB97X-D3(BJ) relaxations and vibrations, and single points in four functionals, in PySCF, 2 runs (6 to 20 atoms): 6,955 to 18,617 s each on 16 vCPUs (AMD EPYC, Intel Xeon).", "ωB97X-D3(BJ) relaxations and vibrations, and single points in four functionals, in PySCF, 2 runs (2 to 16 atoms): 10 to 340 s each on 4 vCPUs (AMD EPYC).", "search for a reaction's path, with the learned potential OrbMol-v2, 2 runs (22 atoms): 794 to 1,066 s each on 16 vCPUs (AMD EPYC).", "ωB97X-D3(BJ) saddle search and vibrations, and single points in four functionals, in PySCF (22 atoms): 13,501 s on 16 vCPUs (Intel Xeon).", "ωB97X-D3(BJ) relaxation of a complex, its vibrations, and single points in four functionals, in PySCF (22 atoms): 18,549 s on 16 vCPUs (Intel Xeon)."]}